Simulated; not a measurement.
{"formula": "Rb2PH", "space_group": "Pnma", "property": "Bader charges", "method": {"name": "r²SCAN+rVV10, with Bader's analysis of the density", "program": "our DFT code", "known_error": "In our tests on over 100 crystals, our DFT code's and VASP's mean charges of an element differed by 0.01 e in the median, and by about 0.3 e at most, in perchlorates, where our DFT code's match a calculation with all the electrons."}, "notes": ["A Bader charge is not an oxidation state: in a salt it's usually smaller, and in an alloy it also counts how the atoms share the space.", "Our own script averages the atoms' charges, and gives any maximum of the density on a bond between two like atoms of a non-metal or metalloid to those atoms.", "The remaining notes are on the crystal's structure and ground state.", "The gap in r²SCAN+rVV10 is typically 20 to 30% too narrow, by our tests."], "structure": {"cell": {"a": 11.372, "b": 8.286, "c": 5.634}, "sites": [["Rb", "8d", 0.1239, -0.0013, 0.2343], ["P", "4c", 0.1255, 0.25, 0.7343], ["H", "4c", 0.2139, 0.25, 0.9178]], "relaxed_in": "r²SCAN+rVV10", "starting_structure": "a guess, made by putting other elements into another crystal's structure, and relaxing or resizing it with learned potentials"}, "values": {"mean_charges_e": {"Rb": 0.75, "P": -0.88, "H": -0.62}, "mean_basin_volumes_Å3": {"Rb": 32.3, "P": 47.6, "H": 11.2}}, "ground_state": {"method": "r²SCAN+rVV10", "program": "our DFT code", "energy_above_hull_meV_per_atom": 0, "magnetic_order": "none"}, "notes_on_the_results": {"notes": ["The basins leave out 7% of the cell, where the density is under 0.001 electrons per bohr³."]}, "run_times": {"this_property": ["Our DFT code, r²SCAN+rVV10 single point with Bader charges (16 atoms, 80 k-points): 7 s on 16 vCPUs (AMD EPYC)."]}}